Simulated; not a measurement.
{"series": "A monolayer of NbOI₂, of NbOI₂'s type", "what_changes": "the density of added electrons", "about": "These values are gathered from the members' own records, and the series may have further members that aren't given here. A pair of members is compared in the methods that have both. The methods disagree on it if two put it in opposite orders, each by more than any stated margin, and it's otherwise too close to tell if one is within that margin. Signs are counted likewise. A percentage is null where the mean size is within the margin. Agreement between methods doesn't show that they're right.", "quantities": [{"quantity": "the energy of the top of the reversal over the polar form, in meV per cell", "methods_and_checks": ["Plane-wave PAW DFT in VASP, for free-standing layers with static nuclei, each in its method's own structure. Each layer's type of structure is assumed, and it may never have been made in that form. The top of the reversal is the highest point of the path by which every cell reverses at once, with the lattice held and with no field or carriers. The response to carriers wasn't checked against measurements in these layers. The atoms are held."], "members": [{"member": "−10×10¹³ electrons/cm²", "r²SCAN+rVV10": 13.01, "PBEsol": 0.63}, {"member": "−3×10¹³ electrons/cm²", "r²SCAN+rVV10": 11.76, "PBEsol": 0.43}, {"member": "−1×10¹³ electrons/cm²", "r²SCAN+rVV10": 11.38, "PBEsol": 0.35}, {"member": "0×10¹³ electrons/cm²", "r²SCAN+rVV10": 11.19, "PBEsol": 0.31}, {"member": "+1×10¹³ electrons/cm²", "r²SCAN+rVV10": 9.03, "PBEsol": -0.23}, {"member": "+3×10¹³ electrons/cm²", "r²SCAN+rVV10": 4.81, "PBEsol": -1.2}], "agreement": {"margin": 0.05, "PBEsol against r²SCAN+rVV10": {"on_each_member's_sign": {"agree": 4, "disagree": 2}, "on_each_pair's_order": {"agree": 14, "disagree": 0, "too_close_to_tell": 1}, "mean_difference": -10.1, "mean_absolute_difference_as_percent_of_the_mean_size": 99.5, "mean_absolute_difference_in_changes_between_members_as_percent_of_their_mean_size": 77.4}}}]}